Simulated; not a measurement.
{"subject": "Diffusion of the Co interstitial along the coincidence interface of Si-terminated CoSi2(111) with Ti(0001)", "series": ["Interstitials diffusing along the coincidence interface of Si-terminated CoSi2(111) with Ti(0001), in which the moving element changes", "Diffusion of the Co interstitial along interfaces of CoSi2 (fluorite), in which the liner or cap changes"], "method": "Plane-wave PAW r²SCAN, at a cutoff of 510 eV, with no spin–orbit coupling, zero-point energy, tunnelling or entropy. The periodic cell has 153 sites and one defect, 9.9 Å from its images. Its size is fixed, as are the atoms at its second interface, 15.2 Å away through the CoSi2 and 9.3 Å on the other side. The perfect crystal's cell has 96 sites, and meshes that are about as dense. A learned potential proposed the defect's forms and the hops between them, some of several atoms at once, from 4.5 Å into the CoSi2, where heights are negative, to 1.0 Å beyond the interface. An optimiser of ours then relaxed on r²SCAN's forces the forms that might be lowest, and the forms and saddles of the lowest routes, aiming at 0.03 eV/Å, on 4 k-points and with a Gaussian smearing of 0.25 eV. Those runs had no spin. For some lesser hop it found only a path that stays under the route's top, and no saddle. Hops in which atoms pass from site to site in a ring round the cell, or that take an antisite about half its width from the rest of the defect, were left out. Each relaxed hop was traced from end to end, in steps that move no atom by more than about 1 Å, so a short one may have no points but its ends and its top. No frequencies were calculated. Each energy is a single point on 30 k-points, with a search for lower electronic states, extrapolated from a smearing of 0.15 eV. There the program solves a few k-points and interpolates to the rest, and the search's trials take a coarser mesh. The other methods are such single points on r²SCAN's deciding structures, on 30 k-points, scaled to their own volume of CoSi2: PBEsol (390 eV, lengths × 0.9993) and RPBE (390 eV, lengths × 1.0144). Lengths, charges and moments are r²SCAN's. A route is a chain of hops that carries the defect on without end, at least partly along the named direction, and its migration barrier is its highest point over that defect's lowest form. Forms with Co on the other element's site, beside an extra atom of that, were sought too, and a barrier counts from one if it's lowest. Hops to them weren't sought systematically, though any that turned up count, and that atom wasn't followed away. The clean interface has the crystal's composition, and a strongly bound defect may mean that a real one doesn't. Each migration barrier counts from the lowest state in its own cell, so where the interface binds the mover it can have a higher one than the crystal and still carry more.", "known_errors": "In random cases without a gap, a second search, twice as hard and on another potential, changed the easiest direction's value by 0.03 eV on average (2% of the mean value), and by over 0.1 eV in 4 of 32, and the other direction's by 0.02 eV on average (1% of the mean value), and by over 0.1 eV in 3 of 32. In tests, mostly of metals' grain boundaries, a new search in a cell of about twice the area changed the easiest direction's value by 0.15 eV on average (8% of the mean value), and by over 0.1 eV in 7 of 12, and the other direction's by 0.13 eV on average (6% of the mean value), and by over 0.1 eV in 3 of 11. One ordered boundary or interface at 0 K isn't a real one, which is more disordered and has many routes. ", "lab_check": "This sort missed its lab check, of activation energies along wires' interfaces. Differences between liners or caps were off by 0.39 eV, or 128% of their measured size. Real liners and caps are often amorphous, and ours are crystals.", "clean_interface": {"method": "r²SCAN", "surface_cells_of_wire_and_partner": [7, 12], "angle_between_their_shortest_lattice_vectors_deg": 10.9, "wire_strain_percent": 0, "partner_principal_strains_percent": [-2.2, -2.2], "wire_thickness_A": 15.2, "partner_thickness_A": 9.3, "wire_atoms_in_a_full_layer": 21, "wire_atoms_added_at_the_interface": 0, "wires_outer_layers": [{"atoms": 21, "spacing_from_the_partners_first_layer_A": 2.54}], "pairs_across_the_interface": {"Co-Ti": {"shortest_A": 2.64, "within_3.43_A": {"pairs_per_nm2": 22.2, "mean_A": 2.83}}, "Si-Ti": {"shortest_A": 2.46, "within_3.25_A": {"pairs_per_nm2": 37.4, "mean_A": 2.69}}}, "a_layer_of_the_wire": "It has 3 planes, over which its values are means. The outermost plane is 1.81 Å from the partner's first layer.", "work_of_separation_J_m2": 4.07, "work_of_parting_one_layer_within_the_wire_J_m2": 3.36, "partner": "Every layer of it has distorted, by 0.51 to 0.93 Å.", "doubts": ["Some of these results are doubtful; see the notes after them."], "found_by": "learned potentials' searches over translations and the number of the wire's formula units, with the lowest forms relaxed in r²SCAN. The orientation and termination were chosen, and the interface was kept sharp.", "notes_on_the_results": {"doubts": ["It has an electronic state 0.18 eV a cell below the one in which it was relaxed."]}}, "doubts": ["Some of these results are doubtful; see the notes after them."], "in_the_perfect_crystal": [{"defect": "the Co interstitial", "searched": {"PET-OMAT": {"starts": 148, "forms": 12, "paths": 334}, "r²SCAN": {"forms": 8, "paths": 1}}, "forms": [{"form": "A", "atoms_between_sites": ["Co"], "Co_atom_farthest_off_a_site": {"neighbours_A": {"Si": [2.41, 2.41, 2.41, 2.41, 2.41, 2.41, 2.41, 2.42], "Co": [2.58, 2.58, 2.58, 2.58, 2.58, 2.58]}, "next_atom_beyond_those_A": 4.4, "Voronoi_volume_A3": 10.1, "from_the_nearest_Co_site_A": 2.66, "Bader_charge_e": -0.16}, "host_atoms_well_off_their_sites": 1, "over_the_lowest_form_eV": {"r²SCAN": 0.0}}, {"form": "B", "atoms_between_sites": ["Co", "Co"], "Co_atom_farthest_off_a_site": {"neighbours_A": {"Si": [2.4, 2.4, 2.41, 2.42, 2.42, 2.43, 2.44, 2.49], "Co": [2.55, 2.57, 2.57, 2.58, 2.59, 2.59]}, "next_atom_beyond_those_A": 4.31, "Voronoi_volume_A3": 10.2, "from_the_nearest_Co_site_A": 2.64, "Bader_charge_e": -0.15}, "host_atoms_well_off_their_sites": 2, "over_the_lowest_form_eV": {"r²SCAN": 1.27}}, {"form": "C", "atoms_between_sites": ["Co", "Co"], "Co_atom_farthest_off_a_site": {"neighbours_A": {"Si": [2.33, 2.34, 2.35, 2.36, 2.44, 2.44, 2.45, 2.45], "Co": [2.57, 2.58, 2.59, 2.61, 2.63]}, "next_atom_beyond_those_A": 3.69, "Voronoi_volume_A3": 10.4, "from_the_nearest_Co_site_A": 2.6, "Bader_charge_e": -0.3}, "host_atoms_well_off_their_sites": 2, "over_the_lowest_form_eV": {"r²SCAN": 1.5}}, {"form": "D", "atoms_between_sites": ["Co", "Co"], "Co_atom_farthest_off_a_site": {"neighbours_A": {"Si": [2.39, 2.39, 2.4, 2.4, 2.41, 2.41, 2.41, 2.41], "Co": [2.58, 2.58, 2.6, 2.6, 2.61, 2.61]}, "next_atom_beyond_those_A": 3.88, "Voronoi_volume_A3": 10.1, "from_the_nearest_Co_site_A": 2.65, "Bader_charge_e": -0.2}, "host_atoms_well_off_their_sites": 2, "over_the_lowest_form_eV": {"r²SCAN": 1.66}}, {"form": "E", "atoms_between_sites": ["Co", "Co"], "Co_atom_farthest_off_a_site": {"neighbours_A": {"Si": [2.27, 2.27, 2.27, 2.27, 2.57, 2.57, 2.57, 2.57], "Co": [2.6, 2.6, 2.6, 2.6, 2.9]}, "next_atom_beyond_those_A": 4.25, "Voronoi_volume_A3": 10.9, "from_the_nearest_Co_site_A": 2.39, "Bader_charge_e": -0.37}, "host_atoms_well_off_their_sites": 2, "over_the_lowest_form_eV": {"r²SCAN": 1.71}}, {"form": "F", "atoms_between_sites": ["Co", "Co"], "Co_atom_farthest_off_a_site": {"neighbours_A": {"Si": [2.4, 2.4, 2.4, 2.4, 2.41, 2.41, 2.41, 2.41], "Co": [2.58, 2.59, 2.6, 2.6, 2.6, 2.6]}, "next_atom_beyond_those_A": 4.39, "Voronoi_volume_A3": 10.1, "from_the_nearest_Co_site_A": 2.66, "Bader_charge_e": -0.18}, "host_atoms_well_off_their_sites": 2, "over_the_lowest_form_eV": {"r²SCAN": 1.82}}, {"form": "G", "atoms_between_sites": ["Co", "Co", "Co"], "Co_atom_farthest_off_a_site": {"neighbours_A": {"Si": [2.31, 2.32, 2.35, 2.35, 2.39, 2.39, 2.4, 2.4], "Co": [2.58, 2.58, 2.59, 2.59]}, "next_atom_beyond_those_A": 3.7, "Voronoi_volume_A3": 10.2, "from_the_nearest_Co_site_A": 2.65, "Bader_charge_e": -0.4}, "host_atoms_well_off_their_sites": 3, "over_the_lowest_form_eV": {"r²SCAN": 2.73}}, {"form": "H", "atoms_between_sites": ["Co", "Co", "Co"], "Co_atom_farthest_off_a_site": {"neighbours_A": {"Si": [2.34, 2.36, 2.38, 2.42, 2.43, 2.43, 2.44, 2.46], "Co": [2.54, 2.56, 2.56, 2.58, 2.72]}, "next_atom_beyond_those_A": 4.25, "Voronoi_volume_A3": 10.4, "from_the_nearest_Co_site_A": 2.59, "Bader_charge_e": -0.25}, "host_atoms_well_off_their_sites": 3, "over_the_lowest_form_eV": {"r²SCAN": 2.85}}], "main_hops": [{"hop": 1, "between_forms": ["A", "E"], "atoms_that_move_A": [["Co", 2.47]], "Co_at_the_top": {"neighbours_A": {"Si": [2.17, 2.17, 2.17, 2.17]}, "next_atom_beyond_those_A": 2.92, "Voronoi_volume_A3": 13.6, "Bader_charge_e": -0.78}, "top_over_its_two_ends_eV": {"r²SCAN": [2.7, 0.99]}, "top_over_the_lowest_form_eV": {"r²SCAN": 2.7}}], "lowest_route_in_any_direction": {"hops_in_a_repeat": 2, "repeat_A": 5.32, "highest_hop": 1, "migration_barrier_eV": {"r²SCAN": 2.7, "PBEsol": 2.58, "RPBE": 2.33}}}], "at_the_interface": [{"defect": "the Co interstitial", "searched": {"PET-OMAT": {"starts": 237, "forms": 60, "paths": 403}, "r²SCAN": {"forms": 13, "paths": 6, "further_tops_looked_at": 24}}, "forms": [{"form": "A", "atoms_between_sites": ["Co"], "Co_atom_farthest_off_a_site": {"height_A": -3.15, "neighbours_A": {"Si": [2.38, 2.39, 2.39, 2.4, 2.4, 2.44, 2.44, 2.47], "Co": [2.54, 2.57, 2.59, 2.6, 2.62, 2.65]}, "next_atom_beyond_those_A": 4.18, "Voronoi_volume_A3": 10.2, "from_the_nearest_Co_site_A": 2.62, "moment_muB": 0.0}, "host_atoms_well_off_their_sites": 1, "over_the_lowest_form_eV": {"r²SCAN": 0.0}}, {"form": "B", "atoms_between_sites": ["Co"], "Co_atom_farthest_off_a_site": {"height_A": 1.39, "neighbours_A": {"Ti": [2.22, 2.31, 2.32, 2.37, 2.54, 2.77], "Si": [2.41]}, "next_atom_beyond_those_A": 2.86, "Voronoi_volume_A3": 12.3, "from_the_nearest_Co_site_A": 3.19, "moment_muB": 0.03}, "host_atoms_well_off_their_sites": 1, "over_the_lowest_form_eV": {"r²SCAN": 0.0}}, {"form": "C", "atoms_between_sites": ["Co"], "Co_atom_farthest_off_a_site": {"height_A": -3.15, "neighbours_A": {"Si": [2.38, 2.38, 2.39, 2.4, 2.4, 2.43, 2.45, 2.47], "Co": [2.54, 2.57, 2.59, 2.59, 2.62, 2.66]}, "next_atom_beyond_those_A": 4.14, "Voronoi_volume_A3": 10.2, "from_the_nearest_Co_site_A": 2.63, "moment_muB": 0.01}, "host_atoms_well_off_their_sites": 1, "over_the_lowest_form_eV": {"r²SCAN": 0.04}}, {"form": "D", "atoms_between_sites": ["Co"], "Co_atom_farthest_off_a_site": {"height_A": -3.12, "neighbours_A": {"Si": [2.34, 2.39, 2.39, 2.4, 2.41, 2.41, 2.45, 2.51], "Co": [2.57, 2.58, 2.59, 2.61, 2.63, 2.67]}, "next_atom_beyond_those_A": 4.21, "Voronoi_volume_A3": 10.2, "from_the_nearest_Co_site_A": 2.64, "moment_muB": 0.01}, "host_atoms_well_off_their_sites": 1, "over_the_lowest_form_eV": {"r²SCAN": 0.05}}, {"form": "E", "atoms_between_sites": ["Co"], "Co_atom_farthest_off_a_site": {"height_A": -3.16, "neighbours_A": {"Si": [2.37, 2.37, 2.39, 2.4, 2.41, 2.41, 2.42, 2.48], "Co": [2.58, 2.58, 2.59, 2.6, 2.6, 2.61]}, "next_atom_beyond_those_A": 4.23, "Voronoi_volume_A3": 10.1, "from_the_nearest_Co_site_A": 2.65, "moment_muB": -0.0}, "host_atoms_well_off_their_sites": 1, "over_the_lowest_form_eV": {"r²SCAN": 0.07}}, {"form": "F", "atoms_between_sites": ["Co"], "Co_atom_farthest_off_a_site": {"height_A": -3.13, "neighbours_A": {"Si": [2.34, 2.39, 2.4, 2.4, 2.41, 2.42, 2.45, 2.48], "Co": [2.58, 2.58, 2.58, 2.61, 2.64, 2.65]}, "next_atom_beyond_those_A": 4.08, "Voronoi_volume_A3": 10.2, "from_the_nearest_Co_site_A": 2.64, "moment_muB": -0.01}, "host_atoms_well_off_their_sites": 1, "over_the_lowest_form_eV": {"r²SCAN": 0.13}}, {"form": "G", "atoms_between_sites": ["Co"], "Co_atom_farthest_off_a_site": {"height_A": -3.15, "neighbours_A": {"Si": [2.37, 2.38, 2.38, 2.41, 2.41, 2.41, 2.43, 2.47], "Co": [2.58, 2.58, 2.58, 2.6, 2.6, 2.6]}, "next_atom_beyond_those_A": 4.27, "Voronoi_volume_A3": 10.1, "from_the_nearest_Co_site_A": 2.66, "moment_muB": 0.04}, "host_atoms_well_off_their_sites": 1, "over_the_lowest_form_eV": {"r²SCAN": 0.2}}, {"form": "H", "atoms_between_sites": ["Co"], "Co_atom_farthest_off_a_site": {"height_A": -3.14, "neighbours_A": {"Si": [2.34, 2.39, 2.39, 2.41, 2.42, 2.42, 2.44, 2.45], "Co": [2.57, 2.57, 2.58, 2.61, 2.64, 2.69]}, "next_atom_beyond_those_A": 4.04, "Voronoi_volume_A3": 10.2, "from_the_nearest_Co_site_A": 2.64, "moment_muB": 0.04}, "host_atoms_well_off_their_sites": 1, "over_the_lowest_form_eV": {"r²SCAN": 0.23}}, {"form": "I", "atoms_between_sites": ["Co"], "Co_atom_farthest_off_a_site": {"height_A": -0.54, "neighbours_A": {"Si": [2.12, 2.19, 2.23, 2.24], "Ti": [2.27, 2.36, 2.5], "Co": [2.4, 2.48, 2.5]}, "next_atom_beyond_those_A": 3.87, "Voronoi_volume_A3": 9.3, "from_the_nearest_Co_site_A": 2.32, "moment_muB": 0.01}, "host_atoms_well_off_their_sites": 1, "over_the_lowest_form_eV": {"r²SCAN": 0.87}}, {"form": "J", "atoms_between_sites": ["Co"], "Co_atom_farthest_off_a_site": {"height_A": -0.56, "neighbours_A": {"Si": [2.12, 2.2, 2.23, 2.24], "Ti": [2.27, 2.39, 2.49], "Co": [2.37, 2.47, 2.52]}, "next_atom_beyond_those_A": 3.95, "Voronoi_volume_A3": 9.3, "from_the_nearest_Co_site_A": 2.31, "moment_muB": -0.02}, "host_atoms_well_off_their_sites": 1, "over_the_lowest_form_eV": {"r²SCAN": 0.88}}, {"form": "K", "atoms_between_sites": ["Co", "Co"], "Co_atom_farthest_off_a_site": {"height_A": -3.07, "neighbours_A": {"Si": [2.3, 2.34, 2.39, 2.41, 2.48, 2.49, 2.51, 2.54], "Co": [2.58, 2.59, 2.68, 2.69, 2.72]}, "next_atom_beyond_those_A": 3.12, "Voronoi_volume_A3": 11.0, "from_the_nearest_Co_site_A": 2.44, "moment_muB": -0.08}, "host_atoms_well_off_their_sites": 2, "over_the_lowest_form_eV": {"r²SCAN": 1.87}}, {"form": "L", "atoms_between_sites": ["Co", "Co", "Si", "Si"], "Co_atom_farthest_off_a_site": {"height_A": -1.65, "neighbours_A": {"Si": [2.16, 2.18, 2.28, 2.4, 2.58], "Co": [2.26, 2.56]}, "next_atom_beyond_those_A": 2.78, "Voronoi_volume_A3": 12.0, "from_the_nearest_Co_site_A": 1.33, "moment_muB": 0.41}, "host_atoms_well_off_their_sites": 1, "over_the_lowest_form_eV": {"r²SCAN": 2.23}}], "main_hops": [{"hop": 1, "between_forms": ["I", "L"], "atoms_that_move_A": [["Co", 1.98], ["Co", 1.0], ["Si", 0.86], ["Si", 0.85]], "Co_at_the_top": {"height_A": -0.94, "neighbours_A": {"Si": [2.14, 2.17, 2.26], "Ti": [2.26], "Co": [2.28, 2.5]}, "next_atom_beyond_those_A": 2.96, "Voronoi_volume_A3": 11.9, "moment_muB": -0.39}, "top_over_its_two_ends_eV": {"r²SCAN": [1.48, 0.12]}, "top_over_the_lowest_form_eV": {"r²SCAN": 2.34}}, {"hop": 2, "between_forms": ["L", "C"], "atoms_that_move_A": [["Co", 1.77], ["Co", 1.07], ["Si", 0.84], ["Si", 0.83]], "Co_at_the_top": {"height_A": -2.21, "neighbours_A": {"Si": [2.16, 2.21, 2.24, 2.33], "Co": [2.37, 2.53, 2.68]}, "next_atom_beyond_those_A": 2.92, "Voronoi_volume_A3": 12.2, "moment_muB": 0.78}, "top_over_its_two_ends_eV": {"r²SCAN": [0.18, 2.36]}, "top_over_the_lowest_form_eV": {"r²SCAN": 2.4}}, {"hop": 3, "between_forms": ["K", "C"], "atoms_that_move_A": [["Co", 2.17]], "Co_at_the_top": {"height_A": -1.11, "neighbours_A": {"Si": [2.09, 2.11, 2.11]}, "next_atom_beyond_those_A": 2.46, "Voronoi_volume_A3": 12.4, "moment_muB": 0.42}, "top_over_its_two_ends_eV": {"r²SCAN": [0.73, 2.57]}, "top_over_the_lowest_form_eV": {"r²SCAN": 2.6}}, {"hop": 4, "between_forms": ["J", "K"], "atoms_that_move_A": [["Co", 2.41]], "Co_at_the_top": {"height_A": -2.6, "neighbours_A": {"Si": [2.12, 2.18, 2.25, 2.27]}, "next_atom_beyond_those_A": 2.54, "Voronoi_volume_A3": 12.9, "moment_muB": 0.72}, "top_over_its_two_ends_eV": {"r²SCAN": [1.93, 0.94]}, "top_over_the_lowest_form_eV": {"r²SCAN": 2.81}}], "lowest_route_along_[-101]": {"hops_in_a_repeat": 8, "repeat_A": {"[-101]": 1.88, "[1-21]": 9.76}, "highest_hop": 4, "migration_barrier_eV": {"r²SCAN": 2.81, "PBEsol": 2.68, "RPBE": 2.47}}, "lowest_route_along_[1-21]": {"hops_in_a_repeat": 8, "repeat_A": {"[-101]": 1.88, "[1-21]": 9.76}, "highest_hop": 4, "migration_barrier_eV": {"r²SCAN": 2.81, "PBEsol": 2.68, "RPBE": 2.47}}}], "result": {"in the perfect crystal": {"migration_barrier_eV": {"r²SCAN": 2.7, "PBEsol": 2.58, "RPBE": 2.33}}, "along [-101]": {"migration_barrier_eV": {"r²SCAN": 2.81, "PBEsol": 2.68, "RPBE": 2.47}}, "along [1-21]": {"migration_barrier_eV": {"r²SCAN": 2.81, "PBEsol": 2.68, "RPBE": 2.47}}, "easiest_top_over_the_lowest_state_in_the_perfect_crystal_eV": {"r²SCAN": 2.89, "PBEsol": 2.69, "RPBE": 2.47}, "easiest_direction_less_the_perfect_crystal_eV": {"r²SCAN": 0.11, "PBEsol": 0.1, "RPBE": 0.13}, "with_the_segregation_energy_counted": {"about": "That difference plus the segregation energy is the change in the activation energy of the flux that this defect carries, while it's dilute and in equilibrium with the perfect crystal. A strongly bound one soon fills its sites, and then gains less. Another defect may carry more."}, "log10_rates": {"about": "The common logarithm of (kT/h) exp(−E/kT), per second, with that migration barrier as E. The prefactor is assumed, and entropies and correlation are left out, so it may be off by a few powers of ten. It's for a defect that is already there.", "at_100_C": {"easiest direction": {"r²SCAN": -25.1, "PBEsol": -23.3, "RPBE": -20.5, "spread": 4.6}, "perfect crystal": {"r²SCAN": -23.6, "PBEsol": -22.0, "RPBE": -18.6, "spread": 5.0}}, "at_400_C": {"easiest direction": {"r²SCAN": -7.9, "PBEsol": -6.9, "RPBE": -5.3, "spread": 2.6}, "perfect crystal": {"r²SCAN": -7.1, "PBEsol": -6.2, "RPBE": -4.3, "spread": 2.8}}}}, "structures": {"of": "the Co interstitial, at the interface, relaxed in r²SCAN", "cell_A": [[9.3964, 3.255, 0.0], [-7.5171, 6.51, 0.0], [0.0, 0.0, 24.5495]], "interface_at_z_A": 12.27, "symbols": "Si Si Si Si Si Si Si Si Si Si Si Si Si Si Ti Ti Ti Ti Ti Ti Ti Ti Ti Ti Ti Ti Co Co Co Co Co Co Co Si Si Si Si Si Si Si Si Si Si Si Si Si Si Si Si Si Si Si Si Si Si Si Si Si Si Si Si Si Si Si Si Si Si Si Si Si Si Si Si Si Si Si Si Si Si Si Si Si Si Si Si Si Si Si Si Ti Ti Ti Ti Ti Ti Ti Ti Ti Ti Ti Ti Ti Ti Ti Ti Ti Ti Ti Ti Ti Ti Ti Ti Ti Ti Ti Ti Ti Ti Ti Ti Ti Ti Ti Ti Co Co Co Co Co Co Co Co Co Co Co Co Co Co Co Co Co Co Co Co Co Co Co Co Co Co Co Co Co", "lowest_form_A": [[0.0, 0.01, 22.32], [-1.72, 3.3, 22.28], [-3.8, 6.37, 22.28], [1.96, 3.3, 22.22], [-0.1, 6.63, 22.28], [5.57, 3.31, 22.22], [3.75, 6.43, 22.22], [7.54, 4.41, 23.76], [-3.76, 4.34, 23.73], [1.92, 1.04, 23.76], [0.01, 4.34, 23.73], [-1.88, 7.61, 23.73], [3.76, 4.35, 23.66], [1.82, 7.59, 23.76], [1.88, 1.01, 20.95], [-2.58, 3.98, 19.99], [-2.79, 6.77, 19.99], [3.94, 2.81, 20.15], [0.18, 2.94, 20.34], [-0.26, 5.55, 19.99], [-0.75, 8.46, 20.34], [2.34, 4.96, 20.15], [1.81, 7.65, 20.95], [7.6, 4.39, 20.95], [5.0, 5.27, 20.15], [-5.06, 4.9, 20.34], [-0.02, 8.79, 22.92], [5.71, 5.49, 22.81], [-5.71, 5.36, 22.92], [0.1, 2.15, 22.92], [-1.88, 5.43, 22.82], [3.78, 2.09, 22.81], [1.8, 5.47, 22.81], [-5.64, 5.41, 0.69], [0.03, 2.18, 0.68], [-1.87, 5.43, 0.64], [3.77, 2.16, 0.64], [1.87, 5.44, 0.64], [-0.01, 8.7, 0.68], [5.65, 5.44, 0.64], [0.01, 0.01, 2.22], [-1.87, 3.28, 2.22], [-3.74, 6.5, 2.22], [1.89, 3.27, 2.2], [-0.01, 6.51, 2.22], [5.64, 3.27, 2.17], [3.76, 6.51, 2.21], [-3.75, 4.35, 3.74], [1.89, 1.09, 3.75], [0.02, 4.35, 3.74], [-1.88, 7.6, 3.73], [3.77, 4.35, 3.7], [1.89, 7.6, 3.75], [7.54, 4.35, 3.74], [-5.63, 5.43, 5.27], [0.02, 2.18, 5.27], [-1.87, 5.43, 5.28], [3.78, 2.17, 5.27], [1.88, 5.43, 5.26], [0.01, 8.69, 5.28], [5.65, 5.43, 5.27], [-1.86, 3.24, 6.81], [-3.74, 6.52, 6.81], [1.92, 3.27, 6.79], [-0.02, 6.53, 6.81], [5.66, 3.26, 6.69], [3.77, 6.52, 6.8], [0.01, 0.0, 6.81], [-3.75, 4.35, 8.37], [1.91, 1.1, 8.36], [-0.01, 4.34, 8.39], [-1.84, 7.5, 8.36], [3.69, 4.39, 8.22], [1.89, 7.61, 8.36], [7.62, 4.39, 8.33], [-0.01, 2.17, 9.84], [-1.86, 5.44, 9.86], [3.7, 2.13, 9.86], [1.85, 5.42, 9.84], [0.13, 8.62, 9.89], [5.65, 5.56, 9.86], [-5.64, 5.47, 9.82], [-2.06, 3.2, 11.41], [-3.68, 6.74, 11.38], [1.97, 3.35, 11.35], [0.14, 6.4, 11.43], [5.57, 3.32, 11.51], [3.79, 6.38, 11.31], [-0.02, -0.0, 11.43], [-5.4, 5.4, 12.49], [-0.06, 2.34, 12.55], [-1.92, 5.41, 12.74], [4.93, 1.71, 13.44], [2.34, 1.58, 13.34], [0.9, 4.68, 13.47], [-0.01, 8.54, 12.73], [3.71, 4.29, 13.25], [2.19, 6.9, 13.3], [0.27, 0.1, 14.17], [6.94, 4.52, 13.39], [5.36, 6.59, 13.42], [1.21, 0.48, 16.44], [-2.02, 3.86, 15.26], [-3.46, 6.27, 15.17], [3.17, 2.67, 15.56], [0.48, 2.89, 15.39], [-0.65, 6.27, 15.19], [6.49, 2.33, 15.48], [2.65, 5.42, 15.61], [1.48, 7.89, 15.85], [7.95, 4.38, 15.97], [5.23, 4.64, 15.54], [4.01, 7.76, 15.42], [-4.64, 6.11, 18.01], [-1.04, 2.76, 17.95], [-1.93, 5.5, 17.66], [-2.8, 8.12, 17.47], [1.9, 2.35, 18.15], [0.76, 4.9, 17.42], [0.06, 7.51, 18.0], [3.83, 4.3, 17.89], [2.84, 7.08, 18.16], [-0.02, -0.01, 18.98], [6.54, 3.85, 18.24], [-3.81, 3.31, 17.49], [1.87, 7.59, 1.45], [7.52, 4.37, 1.45], [-3.75, 4.34, 1.44], [1.91, 1.08, 1.45], [0.0, 4.35, 1.44], [-1.88, 7.59, 1.44], [3.76, 4.35, 1.37], [3.77, 6.51, 4.51], [0.01, 0.0, 4.52], [-1.87, 3.26, 4.52], [-3.75, 6.51, 4.52], [1.9, 3.26, 4.5], [0.0, 6.53, 4.52], [5.65, 3.26, 4.45], [5.66, 5.38, 7.61], [-5.62, 5.43, 7.57], [0.06, 2.19, 7.57], [-1.88, 5.39, 7.58], [3.84, 2.19, 7.61], [1.83, 5.46, 7.56], [-0.03, 8.72, 7.62], [7.48, 4.29, 10.66], [-3.76, 4.47, 10.76], [1.83, 1.12, 10.73], [-0.07, 4.29, 10.77], [-1.76, 7.64, 10.72], [3.81, 4.32, 10.46], [1.96, 7.58, 10.73], [5.68, 3.24, 9.12]], "top_of_the_easiest_route_A": [[0.0, 0.01, 22.32], [-1.72, 3.3, 22.28], [-3.8, 6.37, 22.28], [1.96, 3.3, 22.22], [-0.1, 6.63, 22.28], [5.57, 3.31, 22.22], [3.75, 6.43, 22.22], [7.54, 4.41, 23.76], [-3.76, 4.34, 23.73], [1.92, 1.04, 23.76], [0.01, 4.34, 23.73], [-1.88, 7.61, 23.73], [3.76, 4.35, 23.66], [1.82, 7.59, 23.76], [1.88, 1.01, 20.95], [-2.58, 3.98, 19.99], [-2.79, 6.77, 19.99], [3.94, 2.81, 20.15], [0.18, 2.94, 20.34], [-0.26, 5.55, 19.99], [-0.75, 8.46, 20.34], [2.34, 4.96, 20.15], [1.81, 7.65, 20.95], [7.6, 4.39, 20.95], [5.0, 5.27, 20.15], [-5.06, 4.9, 20.34], [-0.02, 8.79, 22.92], [5.71, 5.49, 22.81], [-5.71, 5.36, 22.92], [0.1, 2.15, 22.92], [-1.88, 5.43, 22.82], [3.78, 2.09, 22.81], [1.8, 5.47, 22.81], [-5.64, 5.41, 0.68], [0.04, 2.18, 0.68], [-1.87, 5.44, 0.64], [3.78, 2.17, 0.64], [1.88, 5.44, 0.64], [-0.0, 8.71, 0.68], [5.66, 5.45, 0.63], [0.02, 0.01, 2.2], [-1.86, 3.28, 2.19], [-3.73, 6.51, 2.21], [1.9, 3.27, 2.18], [0.0, 6.51, 2.22], [5.65, 3.27, 2.18], [3.77, 6.51, 2.19], [-3.74, 4.36, 3.73], [1.91, 1.1, 3.73], [0.04, 4.36, 3.73], [-1.84, 7.61, 3.73], [3.79, 4.35, 3.7], [1.9, 7.61, 3.74], [7.55, 4.36, 3.73], [-5.61, 5.44, 5.24], [0.02, 2.18, 5.24], [-1.85, 5.44, 5.26], [3.8, 2.19, 5.23], [1.91, 5.42, 5.29], [0.04, 8.69, 5.25], [5.68, 5.45, 5.22], [-1.82, 3.31, 6.76], [-3.73, 6.53, 6.78], [1.88, 3.24, 6.74], [0.07, 6.49, 6.81], [5.74, 3.26, 6.74], [3.79, 6.56, 6.76], [0.02, 0.02, 6.77], [-3.73, 4.39, 8.33], [1.87, 1.1, 8.29], [-0.04, 4.33, 8.36], [-1.76, 7.58, 8.33], [3.95, 4.43, 7.99], [1.92, 7.61, 8.35], [7.57, 4.34, 8.32], [-0.05, 2.18, 9.81], [-1.9, 5.43, 9.86], [3.92, 1.82, 9.64], [1.64, 5.6, 9.86], [0.04, 8.66, 9.86], [5.67, 5.46, 9.77], [-5.64, 5.52, 9.8], [-2.08, 3.19, 11.33], [-3.73, 6.64, 11.48], [1.84, 3.56, 11.7], [0.09, 6.4, 11.56], [5.73, 3.34, 11.53], [3.75, 6.15, 11.19], [0.05, 0.07, 11.33], [-5.54, 5.32, 12.48], [-0.18, 2.29, 12.62], [-1.98, 5.28, 12.79], [5.07, 1.6, 13.42], [2.3, 1.51, 13.38], [0.76, 4.72, 13.64], [0.17, 8.59, 12.77], [3.75, 4.21, 13.34], [2.27, 6.67, 13.23], [0.29, 0.1, 14.19], [6.89, 4.56, 13.48], [5.29, 6.54, 13.32], [1.23, 0.39, 16.46], [-2.08, 3.78, 15.3], [-3.51, 6.24, 15.14], [3.22, 2.57, 15.65], [0.48, 2.82, 15.46], [-0.74, 6.28, 15.25], [6.42, 2.36, 15.55], [2.61, 5.36, 15.66], [1.46, 7.82, 15.73], [8.01, 4.24, 16.05], [5.26, 4.74, 15.6], [4.01, 7.67, 15.4], [-4.64, 6.1, 18.01], [-1.07, 2.72, 17.96], [-1.96, 5.47, 17.68], [-2.79, 8.1, 17.55], [1.84, 2.32, 18.16], [0.71, 4.87, 17.43], [0.04, 7.53, 17.96], [3.8, 4.28, 17.91], [2.8, 7.1, 18.15], [-0.04, -0.01, 18.99], [6.5, 3.82, 18.25], [-3.89, 3.33, 17.59], [1.87, 7.59, 1.45], [7.53, 4.37, 1.44], [-3.74, 4.35, 1.43], [1.92, 1.09, 1.44], [0.01, 4.36, 1.43], [-1.87, 7.6, 1.43], [3.77, 4.35, 1.36], [3.78, 6.52, 4.49], [0.03, 0.01, 4.49], [-1.84, 3.29, 4.47], [-3.73, 6.53, 4.5], [1.91, 3.27, 4.47], [0.04, 6.52, 4.53], [5.68, 3.28, 4.47], [5.74, 5.49, 7.52], [-5.62, 5.44, 7.55], [0.02, 2.19, 7.54], [-1.85, 5.47, 7.57], [3.79, 2.22, 7.54], [1.92, 5.36, 7.65], [0.05, 8.68, 7.57], [7.49, 4.31, 10.65], [-3.84, 4.39, 10.69], [1.87, 1.24, 10.63], [-0.1, 4.3, 10.75], [-1.77, 7.55, 10.82], [2.83, 3.79, 9.68], [1.95, 7.62, 10.72], [3.76, 2.48, 11.65]]}, "notes_on_the_results": {"doubts": ["For the Co interstitial, at the interface: in r²SCAN, the cell without the defect is magnetic, which may be an artefact.", "For the Co interstitial, at the interface: it probably lies lower just beyond the searched zone, so it may not stay at the interface.", "For the Co interstitial, at the interface: the final single point at its lowest form is magnetic, which lowers it by 0.24 eV in r²SCAN, and it wasn't relaxed in that state.", "For the Co interstitial, at the interface: the final single point at its highest point along [-101] is magnetic, which lowers it by 0.21 eV in r²SCAN, and it wasn't relaxed in that state.", "For the Co interstitial, at the interface: the final single point at its highest point along [1-21] is magnetic, which lowers it by 0.21 eV in r²SCAN, and it wasn't relaxed in that state."]}, "run_times": ["search for forms and paths on the learned potential PET-OMAT (154 atoms): 6,011 s on 16 vCPUs (AMD EPYC).", "r²SCAN relaxations of forms, paths and saddles in the DFT code, 35 runs (97 to 154 atoms): 130 to 12,905 s each on 8 vCPUs (AMD EPYC, Intel Xeon).", "search for forms and paths on the learned potential PET-OMAT, 10 runs (97 to 154 atoms): 3 to 1,840 s each on 8 vCPUs (AMD EPYC, Intel Xeon).", "r²SCAN single point, with a search for lower electronic states, in the DFT code, 11 runs (154 atoms): 5,263 to 13,981 s each on 16 vCPUs (AMD EPYC, Intel Xeon).", "r²SCAN single point, with a search for lower electronic states, in the DFT code, 5 runs (154 atoms): 258 to 452 s each on one H100.", "PBEsol stresses of the perfect crystal, for its lattice, in the DFT code (3 atoms): 6 s on 16 vCPUs (AMD EPYC).", "PBEsol single point, with a search for lower electronic states, in the DFT code, 3 runs (154 atoms): 23 to 30 s each on one H100.", "RPBE stresses of the perfect crystal, for its lattice, in the DFT code (3 atoms): 6 s on 16 vCPUs (AMD EPYC).", "RPBE single point, with a search for lower electronic states, in the DFT code, 3 runs (154 atoms): 32 to 35 s each on one H100.", "r²SCAN single point, with a search for lower electronic states, in the DFT code (153 atoms): 238 s on one H200.", "PBEsol single point, with a search for lower electronic states, in the DFT code (153 atoms): 509 s on 16 vCPUs (AMD EPYC).", "RPBE single point, with a search for lower electronic states, in the DFT code (153 atoms): 540 s on 16 vCPUs (AMD EPYC).", "r²SCAN single point, with a search for lower electronic states, in the DFT code, 10 runs (96 to 97 atoms): 340 to 845 s each on 8 vCPUs (AMD EPYC, Intel Xeon).", "PBEsol single point, with a search for lower electronic states, in the DFT code, 3 runs (96 to 97 atoms): 149 to 194 s each on 8 vCPUs (AMD EPYC).", "RPBE single point, with a search for lower electronic states, in the DFT code, 3 runs (96 to 97 atoms): 137 to 247 s each on 8 vCPUs (AMD EPYC)."]}